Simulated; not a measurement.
{"series": "Local modes of B_Si–F_O(0) across hosts", "what_changes": "the host", "about": "These values are gathered from the members' own records, and the series may have further members that aren't given here. A pair of members is compared in the methods that have both. The methods disagree on it if two put it in opposite orders, each by more than any stated margin, and it's otherwise too close to tell if one is within that margin. Signs are counted likewise. A percentage is null where the mean size is within the margin. Agreement between methods doesn't show that they're right.", "quantities": [{"quantity": "the harmonic wavenumber of the highest local vibrational mode of the defect's light atoms and their neighbours, in cm⁻¹", "methods_and_checks": ["Plane-wave PAW DFT in VASP, by finite displacements, in cells of 64 to 224 sites. Each method relaxes the defect itself, on one fixed lattice. A mode counts as local only outside the host's phonon bands, so a defect with none may still vibrate faster than one whose mode lies in a gap between them. Another method's value is for the mode that is highest in r²SCAN, though it may not be that method's own highest. It's r²SCAN's value times their ratio, which may be from a smaller cell or fewer k-points. A small v is a vacancy. For modes of heavier atoms, r²SCAN passed a check against 45 measured lines in semiconductors, with none in an oxide. It found no mode for one. Its harmonic values of the rest were 2.0% off on average and 9% at worst, and its changes between defects in one host were 8% off, with the right sign in 269 of the 270 that were over 3%. HSE06 was about 2% off, and PBEsol and RPBE 3 to 4% too low."], "members": [{"member": "hafnon, HfSiO₄", "note": "In r²SCAN it lies 9% above the host's phonon bands. The light atom with the largest share is B (67%), which is nearest to O at 1.39 Å and O at 1.40 Å.", "r²SCAN": 1215.0, "HSE06": 1236.0, "PBEsol": 1200.0, "RPBE": 1208.0}, {"member": "α-quartz SiO₂", "note": "In r²SCAN it lies 10% above the host's phonon bands. The light atom with the largest share is B (53%), which is nearest to O at 1.37 Å and O at 1.37 Å.", "r²SCAN": 1352.0, "HSE06": 1377.0, "PBEsol": 1340.0, "RPBE": 1313.0}], "agreement": {"margin": 10.0, "all methods": {"on_each_member's_sign": {"agree": 2, "disagree": 0}, "on_each_pair's_order": {"agree": 1, "disagree": 0}}, "HSE06 against r²SCAN": {"on_each_member's_sign": {"agree": 2, "disagree": 0}, "on_each_pair's_order": {"agree": 1, "disagree": 0}, "mean_difference": 23.0, "mean_absolute_difference_as_percent_of_the_mean_size": 1.8, "mean_absolute_difference_in_changes_between_members_as_percent_of_their_mean_size": 2.9}, "PBEsol against r²SCAN": {"on_each_member's_sign": {"agree": 2, "disagree": 0}, "on_each_pair's_order": {"agree": 1, "disagree": 0}, "mean_difference": -13.5, "mean_absolute_difference_as_percent_of_the_mean_size": 1.1, "mean_absolute_difference_in_changes_between_members_as_percent_of_their_mean_size": 2.2}, "RPBE against r²SCAN": {"on_each_member's_sign": {"agree": 2, "disagree": 0}, "on_each_pair's_order": {"agree": 1, "disagree": 0}, "mean_difference": -23.0, "mean_absolute_difference_as_percent_of_the_mean_size": 1.8, "mean_absolute_difference_in_changes_between_members_as_percent_of_their_mean_size": 23.4}}}]}